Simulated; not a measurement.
{"formula": "Sc8O3N5", "space_group": "R-3m", "property": "orbital make-up of the electronic states", "method": {"name": "r²SCAN, with Löwdin's projections of the states", "program": "our DFT code", "known_error": "In our tests on 61 crystals, our DFT code and VASP agreed within 0.05 eV on a centre and 1 point on a share nine times in ten, but another choice of orbitals often changes a share by 10 to 60% of itself, and typically moves a centre by 0.1 eV, or by 0.3 for an early metal's d and 0.7 for a metal's p."}, "notes": ["Our DFT code projects the states on free atoms' orbitals, made orthogonal by Löwdin's method, and our own script averages over energy, so counts and shares are approximate.", "A shell's centre is the mean energy of the middle 80% of its filled states, over all its element's atoms, and its marks are the means around their 10% and 90% points. Its count includes its share of the bonds, so a formally empty shell has one too.", "What a shell has below the lowest energy that is counted, as in the 2s bands of N, O and F, is left out, so its count can be short.", "Energies are from the Fermi level, and states are counted down to −12 eV. A shell may have gaps between its marks, so its centre is a mean and needn't be a level. Weight in a distant band can pull a mark far out, and the centre too.", "Densities of states are of both spins, and are converged to about 5%, except beside narrow peaks and in dips. Those at the Fermi level are averaged over about 0.1 eV, so beside a steep edge they take in its tail.", "The rest of the states lies in shells that aren't named, such as most elements' outer s, or in no orbital, as between the atoms. Most metals' empty p shells aren't projected on, so their neighbours' counts and shares take in part of that weight.", "The d shell of Sc is wide enough to take in part of the neighbours' states, so its weight in the filled states and at the Fermi level can be too high."], "values": {"filled_shells": {"Sc 3d": {"electrons_per_atom": 1.5, "centre_eV": -4.26, "lower_mark_eV": -7.0, "upper_mark_eV": -0.5}, "O 2p": {"electrons_per_atom": 5.0, "centre_eV": -6.68, "lower_mark_eV": -7.4, "upper_mark_eV": -5.2}, "N 2p": {"electrons_per_atom": 4.3, "centre_eV": -4.5, "lower_mark_eV": -5.7, "upper_mark_eV": -3.5}}, "states_at_the_fermi_level_per_eV_per_atom": 0.24, "mean_states_per_eV_per_atom_in_ranges_from_the_fermi_level": {"−1.5 to 0 eV": 0.12, "−0.3 to 0 eV": 0.2, "0 to 0.3 eV": 0.26, "0 to 1.5 eV": 0.35}, "shares_at_the_fermi_level_percent": {"Sc 3d": 88, "N 2p": 6, "O 2p": 4, "the rest": 2}, "states_at_the_fermi_level_per_eV_per_atom_of_its_element": {"Sc 3d": 0.41, "O 2p": 0.049, "N 2p": 0.047}}, "structure": {"cell": {"a": 6.325, "c": 15.513}, "sites": [["Sc", "6c", 0, 0, 0.2536], ["Sc", "18h", 0.1644, 0.8356, 0.5856], ["O", "9d", 0.5, 0, 0.5], ["N", "3a", 0, 0, 0], ["N", "3b", 0, 0, 0.5], ["N", "9e", 0.5, 0, 0]], "relaxed_in": "r²SCAN", "starting_structure": "a guess, made by putting other elements into another crystal's structure, and relaxing or resizing it with learned potentials"}, "ground_state": {"method": "r²SCAN", "program": "our DFT code", "energy_above_hull_meV_per_atom": 0, "magnetic_order": "none"}, "notes_on_the_results": {"notes": ["Within 1.5 eV of the Fermi level the density of states, per eV and atom and averaged over about 0.1 eV, is highest (0.52) at the upper end of that range. Within 1.5 eV of the Fermi level it is lowest (0.034) at the lower end of that range."]}, "run_times": {"this_property": ["Our DFT code, r²SCAN single point with density of states (16 atoms, 7×7×7 k-mesh, 13×13×13 k-mesh for the density of states): 19 s on 16 vCPUs (AMD EPYC)."]}}